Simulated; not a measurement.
{"material": "I4/mmm SrGa₄(112) on C2/m Al₂O₃(100)", "family": "metals on semiconductors and insulators", "design": {"substrate": "Al2O3 C2/m", "film": "SrGa4", "fit": 1}, "method": "One abrupt interface between two stoichiometric slabs in vacuum, at 0 K, with the film strained to the substrate. Indices are on the axes of each space group's standard setting. Each crystal was relaxed beforehand in r²SCAN+rVV10 in VASP. The learned potential PET-MAD ranked its faces and endings, and with D3 chose the arrangement, and but for magnetic metals and some other magnets set the film's thinning and inner displacements and each slab's far face, which DFT holds as they are. r²SCAN+rVV10 in our DFT code (PAW, 480 eV, dipole correction) relaxed up to 6 Å on each side of the interface, and the same atoms of each slab alone, for up to three pairs of endings. The values are those of the pair with the highest work of separation less the cost of its two cuts, which is the potential's less what the bare slabs gain in DFT. Band edges are those of the unstrained bulk crystals in HSE06, plus any spin–orbit shift from r²SCAN in VASP, lined up by the atoms' potentials in each slab's middle, and followed to the interface along any field there.", "check_against_measurements": {"summary": "The barriers were compared with published measurements on 249 pairs, whatever face was measured and with a pair's two barriers related by its measured gap, and were 0.45 eV off for electrons and 0.53 for holes (root mean square), with the largest misses on wide gaps. Their differences between two substrates under one metal beat predicting none, though for electrons only narrowly without the gaps of over 5 eV, but those between two metals on one substrate didn't: they were 0.44 eV off against 0.38, though 70% of those measured at 0.2 eV or more had the right sign. The works were compared with those of 62 pairs, mostly from liquid drops on ceramics or glass and then raised by 28% (the median by which the solid metals' calculated surface energies exceed their liquids' measured surface tensions), and were 0.76 J/m² too high on average, most of all on nitrides, SiC and diamond, and their differences were worse than predicting none (1.04 against 0.54 J/m²). The dipole is unchecked. Where two metals' barriers were calculated to differ by 0.65 eV or more, the measured difference was typically a third of that, so a ranking of metals is the calculation's, and may not hold in real contacts. The 25 electron barriers that were calculated at 0.6 eV or less, with 1.5 eV or more for holes, were 0.5 eV too low on average. About a fifth of the library was added after this comparison: most of its magnets, ordered alloys and semimetals, every crystal of over 24 atoms, and those with Pr, Nd or a noble gas. Eleven electron barriers with those metals, seven of them Cr's, were then 0.77 eV off, or 0.43 without Cr on BN, which was 2.2 eV too low. Three more were stopped unfinished.", "properties": {"electron barrier": {"bar": "missed, with an error in a change of substrate of 0.63 eV, against a bar of 0.40 and 1.31 for predicting no change", "least_change_taken_as_resolved": "0.65 eV"}, "hole barrier": {"bar": "missed, with an error in a change of substrate of 0.80 eV, against a bar of 0.40 and 1.71 for predicting no change", "least_change_taken_as_resolved": "0.8 eV"}}, "failed": {"a barrier's change between two metals on one substrate": "an error of 0.44 eV, against a bar of 0.40 and 0.38 for predicting no change", "work of separation": "an error in a change of 1.04 J/m², against a bar of 0.45 and 0.54 for predicting no change"}}, "known_limit": "Against measurements of liquid metals on crystals with a gap, this method's works of separation did worse than predicting no change. They are those of ideal, clean faces, and can be many times the measured ones, above all on diamond, SiC and nitrides. Our DFT code often warns that a k-mesh, which is shifted off Γ, lacks the crystal's symmetry. For 107 bulk crystals with that warning, the HSE06 gaps were within 0.1 eV of VASP's. Its effect on the slabs is untested.", "warnings": ["Nothing tests how far the two crystals would react in time, or whether this interface could be grown. Other faces, endings or oxygen contents can give very different values."], "substrate": {"formula": "Al2O3", "space_group": "C2/m", "lattice_lengths_A": [11.754, 2.903, 5.61], "face": "(100)", "cells_in_the_ending": 1, "outer_planes_before_relaxing": "AlO₂, Al at 0.9 Å, O₂ at 2.0 Å", "on_the_relaxed_bare_face": "each element's outermost atom lies at a depth of 0.0 Å for O and 0.3 Å for Al", "hse06_gap_eV": 6.64, "r2scan_rvv10_gap_without_spin_orbit_coupling_eV": 5.57, "spin_orbit_coupling_included": false, "bare_ionisation_energy_eV": 7.94, "bare_electron_affinity_eV": 1.3}, "film": {"formula": "SrGa4", "space_group": "I4/mmm", "lattice_lengths_A": [4.405, 4.405, 10.643], "face": "(112)", "cells_in_the_ending": 1, "outer_planes_before_relaxing": "Ga, SrGa₂ at 0.6 Å, Ga at 1.3 Å, Ga at 2.7 Å", "on_the_relaxed_bare_face": "each element's outermost atom lies at a depth of 0.0 Å for Ga and 0.4 Å for Sr", "note": "The lattice lengths are the unstrained crystal's, and the bare levels the strained film's.", "bare_work_function_eV": 3.84}, "fit": "2 cells of SrGa₄(112) on 5 of Al₂O₃(100), with [11-1] along [011], in 81.4 Å² and 250 atoms; the film is strained by +4.5% and +1.5% in the plane and −1.6% along its normal", "values": {"electron_barrier_eV": 1.85, "hole_barrier_eV": 4.78, "work_of_separation_J_per_m2": 0.43, "shortest_distance_across_A": 2.58, "interface_dipole_eV": 0.69}, "standard_errors": {}, "definitions": {"electron_barrier_eV": "The substrate's conduction edge less the Fermi level.", "hole_barrier_eV": "The Fermi level less the substrate's valence edge.", "work_of_separation_J_per_m2": "The energy to part the interface into two relaxed slabs, with the film still strained.", "shortest_distance_across_A": "The shortest distance between an atom of the substrate and one of the film.", "interface_dipole_eV": "How far joining raises the film's levels against the substrate's, from where a common vacuum level puts them."}, "search": ["the learned potential PET-MAD, with D3's dispersion, relaxed 32 placings, and has a work of separation of 0.48 J/m² for this one", "Al₂O₃ ends, before relaxing and in one cell of its face, in AlO₂, Al at 0.9 Å, O₂ at 2.0 Å", "SrGa₄ ends, before relaxing and in one cell of its face, in Ga, SrGa₂ at 0.6 Å, Ga at 1.3 Å, Ga at 2.7 Å"], "other_endings": [], "bonding": "shortest distance across 2.58 Å (Ga–O, the film's atom first); contacts within 1.17 times their covalent radii and 0.7 Å of both atoms' shortest: Sr–O 2.5 per nm² at 2.82–2.87 Å, Sr–Al 1.2 per nm² at 3.56 Å", "structure": {"cell_A": [[2.903, 5.61, 0.0], [-11.611, 5.61, 0.0], [0.0, 0.0, 50.4]], "symbols": "O O Al Al O O Al Al O O O O Al Al O O Al Al O O O O Al Al O O Al Al O O O O Al Al O O Al Al O O O O Al Al O O Al Al O O O O Al Al O O Al Al O O O O Al Al O O Al Al O O O O Al Al O O Al Al O O O O Al Al O O Al Al O O O O Al Al O O Al Al O O O O Al Al O O Al Al O O O O Al Al O O Al Al O O O O Al Al O O Al Al O O O O Al Al O O Al Al O O O O Al Al O O Al Al O O O O Al Al O O Al Al O O O O Al Al O O Al Al O O O O Al Al O O Al Al O O O O Al Al O O Al Al O O O O Al Al O O Al Al O O Ga Sr Ga Ga Ga Ga Sr Ga Ga Ga Ga Sr Ga Ga Ga Ga Sr Ga Ga Ga Ga Sr Ga Ga Ga Ga Sr Ga Ga Ga Ga Sr Ga Ga Ga Ga Sr Ga Ga Ga Ga Sr Ga Ga Ga Ga Sr Ga Ga Ga", "substrate_atoms": 200, "positions_from_the_learned_potential_A": [[-7.26, 6.75, 7.68], [-7.26, 9.92, 7.71], [-8.71, 11.14, 7.94], [-7.26, 8.33, 8.52], [-8.71, 8.31, 9.54], [-8.71, 11.17, 9.76], [-10.16, 5.52, 10.73], [-8.71, 8.41, 11.42], [-7.26, 9.57, 11.51], [-7.26, 7.06, 11.62], [-8.71, 8.25, 13.36], [-5.81, 5.72, 13.49], [-7.26, 6.89, 13.53], [-8.71, 9.77, 14.3], [-7.26, 9.72, 15.28], [-7.26, 7.02, 15.39], [-8.71, 6.97, 16.37], [-7.26, 9.84, 17.14], [-8.71, 11.02, 17.18], [-5.81, 8.49, 17.31], [-7.26, 9.67, 19.07], [-7.26, 7.14, 19.19], [-8.71, 8.32, 19.24], [-10.16, 5.59, 20.0], [-8.71, 11.15, 20.99], [-8.71, 8.44, 21.09], [-7.26, 8.39, 22.08], [-8.71, 5.66, 22.84], [-7.26, 6.84, 22.89], [-7.26, 9.92, 23.01], [-8.7, 11.09, 24.79], [-5.8, 8.59, 24.9], [-7.26, 9.75, 24.93], [-8.72, 7.02, 25.65], [-7.25, 6.99, 26.62], [-7.27, 9.83, 26.85], [-5.81, 9.81, 27.82], [-7.25, 6.98, 28.4], [-5.82, 8.22, 28.64], [-5.8, 5.76, 28.74], [-4.35, 6.75, 7.68], [-7.26, 4.31, 7.71], [-8.71, 5.53, 7.94], [-4.35, 8.33, 8.52], [-5.81, 8.31, 9.54], [-8.71, 5.56, 9.76], [-7.26, 5.52, 10.73], [-5.8, 8.41, 11.42], [-7.26, 3.97, 11.51], [-4.35, 7.06, 11.62], [-5.81, 8.25, 13.36], [-2.9, 5.72, 13.49], [-4.35, 6.89, 13.53], [-5.81, 9.77, 14.3], [-7.26, 4.11, 15.28], [-4.35, 7.02, 15.39], [-5.81, 6.97, 16.37], [-7.26, 4.23, 17.14], [-8.71, 5.41, 17.18], [-5.81, 2.88, 17.31], [-7.26, 4.06, 19.07], [-4.35, 7.14, 19.19], [-5.81, 8.32, 19.24], [-7.26, 5.59, 20.0], [-8.71, 5.54, 20.99], [-5.81, 8.44, 21.09], [-4.35, 8.39, 22.08], [-5.81, 5.66, 22.84], [-4.35, 6.84, 22.89], [-7.26, 4.31, 23.01], [-8.72, 5.48, 24.78], [-5.81, 2.98, 24.91], [-7.26, 4.15, 24.93], [-5.8, 7.02, 25.64], [-4.35, 6.96, 26.65], [-7.25, 4.24, 26.84], [-5.8, 4.2, 27.82], [-4.35, 7.03, 28.47], [-2.9, 8.22, 28.61], [-2.87, 5.76, 28.81], [-1.45, 6.75, 7.68], [-4.35, 4.31, 7.71], [-5.81, 5.53, 7.94], [-4.35, 2.72, 8.52], [-2.9, 8.31, 9.54], [-5.8, 5.56, 9.76], [-4.35, 5.52, 10.73], [-2.9, 8.41, 11.42], [-4.35, 3.97, 11.51], [-1.45, 7.06, 11.62], [-2.9, 8.25, 13.36], [-0.0, 5.72, 13.49], [-1.45, 6.89, 13.53], [-5.81, 4.16, 14.3], [-4.35, 4.11, 15.28], [-1.45, 7.02, 15.39], [-2.9, 6.97, 16.37], [-4.35, 4.23, 17.14], [-5.81, 5.41, 17.18], [-2.9, 2.88, 17.31], [-4.35, 4.06, 19.07], [-1.45, 7.14, 19.19], [-2.9, 8.32, 19.24], [-4.35, 5.59, 20.0], [-5.81, 5.54, 20.99], [-5.81, 2.83, 21.09], [-4.35, 2.78, 22.08], [-2.9, 5.66, 22.84], [-1.45, 6.84, 22.89], [-4.35, 4.31, 23.01], [-5.8, 5.48, 24.78], [-2.9, 2.98, 24.91], [-4.35, 4.14, 24.92], [-2.91, 7.02, 25.65], [-1.46, 6.97, 26.62], [-4.35, 4.27, 26.84], [-2.9, 4.23, 27.81], [-1.43, 7.05, 28.42], [-2.9, 2.65, 28.62], [-0.03, 5.8, 28.69], [-10.16, 6.75, 7.68], [1.45, 4.31, 7.71], [0.0, 5.53, 7.94], [-10.16, 8.33, 8.52], [0.0, 2.7, 9.54], [0.0, 5.56, 9.76], [1.45, 5.52, 10.73], [0.0, 2.8, 11.42], [1.45, 3.97, 11.51], [-10.16, 7.06, 11.62], [0.0, 2.64, 13.36], [-8.71, 5.72, 13.49], [-10.16, 6.89, 13.53], [0.0, 4.16, 14.3], [1.45, 4.11, 15.28], [-10.16, 7.02, 15.39], [-0.0, 1.36, 16.37], [1.45, 4.23, 17.14], [-0.0, 5.41, 17.18], [-8.71, 8.49, 17.31], [1.45, 4.06, 19.07], [-10.16, 7.14, 19.19], [-0.0, 2.71, 19.24], [1.45, 5.59, 20.0], [-0.0, 5.54, 20.99], [-0.0, 2.83, 21.09], [-10.16, 8.39, 22.08], [0.0, 0.05, 22.84], [-10.16, 6.84, 22.89], [1.45, 4.31, 23.01], [0.01, 5.48, 24.78], [-8.71, 8.58, 24.89], [1.45, 4.14, 24.93], [0.01, 1.41, 25.68], [-10.15, 7.01, 26.68], [1.45, 4.21, 26.87], [-8.71, 9.82, 27.86], [-10.17, 6.97, 28.51], [-8.67, 8.26, 28.81], [-8.7, 5.79, 28.64], [-1.45, 1.14, 7.68], [-1.45, 4.31, 7.71], [-2.9, 5.53, 7.94], [-1.45, 2.72, 8.52], [-2.9, 2.7, 9.54], [-2.9, 5.56, 9.76], [-1.45, 5.52, 10.73], [-2.9, 2.8, 11.42], [-1.45, 3.97, 11.51], [-1.45, 1.45, 11.62], [-2.9, 2.64, 13.36], [-0.0, 0.11, 13.49], [-1.45, 1.28, 13.53], [-2.9, 4.16, 14.3], [-1.45, 4.11, 15.28], [-1.45, 1.41, 15.39], [0.0, 6.97, 16.37], [-1.45, 4.23, 17.14], [-2.9, 5.41, 17.18], [-0.0, 2.88, 17.31], [-1.45, 4.06, 19.07], [-1.45, 1.53, 19.19], [-2.9, 2.71, 19.24], [-1.45, 5.59, 20.0], [-2.9, 5.54, 20.99], [-2.9, 2.83, 21.09], [-1.45, 2.78, 22.08], [-0.0, 5.66, 22.84], [-1.45, 1.23, 22.89], [-1.45, 4.31, 23.01], [-2.9, 5.48, 24.78], [0.0, 2.97, 24.91], [-1.45, 4.14, 24.93], [-2.89, 1.41, 25.66], [-1.45, 1.38, 26.65], [-1.44, 4.25, 26.84], [-0.0, 4.23, 27.84], [-1.47, 1.39, 28.47], [-0.01, 2.66, 28.75], [-0.02, 0.18, 28.66], [-4.49, 8.2, 42.72], [-8.03, 8.4, 42.32], [-4.97, 3.4, 42.3], [-8.2, 4.98, 42.28], [-5.67, 5.92, 41.93], [-9.76, 5.08, 40.13], [-4.46, 8.27, 39.52], [-7.35, 6.12, 39.7], [-4.51, 4.79, 39.67], [-7.86, 8.62, 39.0], [-6.12, 5.11, 37.6], [-9.49, 5.52, 36.95], [-3.73, 6.21, 36.98], [-6.54, 7.63, 36.92], [-4.16, 8.73, 36.31], [-8.21, 8.01, 34.91], [-5.81, 5.56, 34.38], [-5.76, 9.02, 34.22], [-2.96, 7.69, 34.17], [-9.22, 5.95, 33.82], [-4.64, 7.91, 31.98], [-8.14, 8.3, 31.54], [-4.98, 3.16, 31.67], [-8.3, 4.82, 31.64], [-5.85, 5.58, 31.19], [1.32, 5.39, 42.72], [-2.23, 5.59, 42.32], [-10.77, 6.21, 42.3], [-2.39, 2.18, 42.28], [0.13, 3.12, 41.93], [-3.96, 2.28, 40.13], [1.34, 5.47, 39.52], [-1.54, 3.31, 39.7], [-10.31, 7.6, 39.67], [-2.06, 5.82, 39.0], [-0.31, 2.3, 37.6], [-3.69, 2.71, 36.95], [-9.53, 9.01, 36.98], [-0.74, 4.82, 36.92], [1.65, 5.92, 36.31], [-2.41, 5.2, 34.89], [-0.0, 2.76, 34.38], [0.03, 6.21, 34.22], [-8.76, 10.51, 34.19], [-3.43, 3.13, 33.81], [1.19, 5.1, 32.0], [-2.35, 5.36, 31.45], [-10.74, 6.0, 31.67], [-2.5, 1.97, 31.68], [-0.03, 2.77, 31.19]], "relaxed_positions_A": [[-7.26, 6.75, 7.68], [-7.26, 9.92, 7.71], [-8.71, 11.14, 7.94], [-7.26, 8.33, 8.52], [-8.71, 8.31, 9.54], [-8.71, 11.17, 9.76], [-10.16, 5.52, 10.73], [-8.71, 8.41, 11.42], [-7.26, 9.57, 11.51], [-7.26, 7.06, 11.62], [-8.71, 8.25, 13.36], [-5.81, 5.72, 13.49], [-7.26, 6.89, 13.53], [-8.71, 9.77, 14.3], [-7.26, 9.72, 15.28], [-7.26, 7.02, 15.39], [-8.71, 6.97, 16.37], [-7.26, 9.84, 17.14], [-8.71, 11.02, 17.18], [-5.81, 8.49, 17.31], [-7.26, 9.67, 19.07], [-7.26, 7.14, 19.19], [-8.71, 8.32, 19.24], [-10.16, 5.59, 20.0], [-8.71, 11.15, 20.99], [-8.71, 8.44, 21.09], [-7.26, 8.39, 22.08], [-8.71, 5.66, 22.84], [-7.26, 6.84, 22.89], [-7.26, 9.92, 23.01], [-8.7, 11.1, 24.78], [-5.8, 8.58, 24.89], [-7.26, 9.75, 24.96], [-8.72, 7.02, 25.67], [-7.26, 6.99, 26.62], [-7.27, 9.83, 26.84], [-5.81, 9.82, 27.83], [-7.25, 6.98, 28.43], [-5.82, 8.23, 28.64], [-5.79, 5.77, 28.68], [-4.35, 6.75, 7.68], [-7.26, 4.31, 7.71], [-8.71, 5.53, 7.94], [-4.35, 8.33, 8.52], [-5.81, 8.31, 9.54], [-8.71, 5.56, 9.76], [-7.26, 5.52, 10.73], [-5.8, 8.41, 11.42], [-7.26, 3.97, 11.51], [-4.35, 7.06, 11.62], [-5.81, 8.25, 13.36], [-2.9, 5.72, 13.49], [-4.35, 6.89, 13.53], [-5.81, 9.77, 14.3], [-7.26, 4.11, 15.28], [-4.35, 7.02, 15.39], [-5.81, 6.97, 16.37], [-7.26, 4.23, 17.14], [-8.71, 5.41, 17.18], [-5.81, 2.88, 17.31], [-7.26, 4.06, 19.07], [-4.35, 7.14, 19.19], [-5.81, 8.32, 19.24], [-7.26, 5.59, 20.0], [-8.71, 5.54, 20.99], [-5.81, 8.44, 21.09], [-4.35, 8.39, 22.08], [-5.81, 5.66, 22.84], [-4.35, 6.84, 22.89], [-7.26, 4.31, 23.01], [-8.71, 5.48, 24.77], [-5.81, 2.97, 24.89], [-7.26, 4.14, 24.95], [-5.8, 7.02, 25.67], [-4.35, 6.97, 26.65], [-7.26, 4.24, 26.83], [-5.8, 4.2, 27.82], [-4.35, 7.03, 28.49], [-2.91, 8.23, 28.6], [-2.87, 5.77, 28.81], [-1.45, 6.75, 7.68], [-4.35, 4.31, 7.71], [-5.81, 5.53, 7.94], [-4.35, 2.72, 8.52], [-2.9, 8.31, 9.54], [-5.8, 5.56, 9.76], [-4.35, 5.52, 10.73], [-2.9, 8.41, 11.42], [-4.35, 3.97, 11.51], [-1.45, 7.06, 11.62], [-2.9, 8.25, 13.36], [0.0, 5.72, 13.49], [-1.45, 6.89, 13.53], [-5.81, 4.16, 14.3], [-4.35, 4.11, 15.28], [-1.45, 7.02, 15.39], [-2.9, 6.97, 16.37], [-4.35, 4.23, 17.14], [-5.81, 5.41, 17.18], [-2.9, 2.88, 17.31], [-4.35, 4.06, 19.07], [-1.45, 7.14, 19.19], [-2.9, 8.32, 19.24], [-4.35, 5.59, 20.0], [-5.81, 5.54, 20.99], [-5.81, 2.83, 21.09], [-4.35, 2.78, 22.08], [-2.9, 5.66, 22.84], [-1.45, 6.84, 22.89], [-4.35, 4.31, 23.01], [-5.81, 5.49, 24.77], [-2.9, 2.97, 24.89], [-4.35, 4.14, 24.95], [-2.91, 7.02, 25.67], [-1.46, 6.98, 26.63], [-4.34, 4.26, 26.83], [-2.89, 4.24, 27.83], [-1.43, 7.06, 28.46], [-2.9, 2.65, 28.61], [-0.03, 5.8, 28.68], [-10.16, 6.75, 7.68], [1.45, 4.31, 7.71], [0.0, 5.53, 7.94], [-10.16, 8.33, 8.52], [0.0, 2.7, 9.54], [0.0, 5.56, 9.76], [1.45, 5.52, 10.73], [0.0, 2.8, 11.42], [1.45, 3.97, 11.51], [-10.16, 7.06, 11.62], [0.0, 2.64, 13.36], [-8.71, 5.72, 13.49], [-10.16, 6.89, 13.53], [0.0, 4.16, 14.3], [1.45, 4.11, 15.28], [-10.16, 7.02, 15.39], [0.0, 1.36, 16.37], [1.45, 4.23, 17.14], [0.0, 5.41, 17.18], [-8.71, 8.49, 17.31], [1.45, 4.06, 19.07], [-10.16, 7.14, 19.19], [0.0, 2.71, 19.24], [1.45, 5.59, 20.0], [0.0, 5.54, 20.99], [0.0, 2.83, 21.09], [-10.16, 8.39, 22.08], [0.0, 0.05, 22.84], [-10.16, 6.84, 22.89], [1.45, 4.31, 23.01], [0.0, 5.48, 24.77], [-8.71, 8.58, 24.88], [1.45, 4.14, 24.96], [0.01, 1.41, 25.7], [-10.15, 7.01, 26.67], [1.46, 4.21, 26.85], [-8.71, 9.81, 27.87], [-10.17, 6.98, 28.52], [-8.67, 8.26, 28.8], [-8.7, 5.8, 28.63], [-1.45, 1.14, 7.68], [-1.45, 4.31, 7.71], [-2.9, 5.53, 7.94], [-1.45, 2.72, 8.52], [-2.9, 2.7, 9.54], [-2.9, 5.56, 9.76], [-1.45, 5.52, 10.73], [-2.9, 2.8, 11.42], [-1.45, 3.97, 11.51], [-1.45, 1.45, 11.62], [-2.9, 2.64, 13.36], [0.0, 0.11, 13.49], [-1.45, 1.28, 13.53], [-2.9, 4.16, 14.3], [-1.45, 4.11, 15.28], [-1.45, 1.41, 15.39], [0.0, 6.97, 16.37], [-1.45, 4.23, 17.14], [-2.9, 5.41, 17.18], [0.0, 2.88, 17.31], [-1.45, 4.06, 19.07], [-1.45, 1.53, 19.19], [-2.9, 2.71, 19.24], [-1.45, 5.59, 20.0], [-2.9, 5.54, 20.99], [-2.9, 2.83, 21.09], [-1.45, 2.78, 22.08], [0.0, 5.66, 22.84], [-1.45, 1.23, 22.89], [-1.45, 4.31, 23.01], [-2.91, 5.49, 24.76], [0.0, 2.97, 24.9], [-1.45, 4.14, 24.95], [-2.9, 1.41, 25.68], [-1.45, 1.38, 26.65], [-1.45, 4.26, 26.83], [-0.0, 4.23, 27.84], [-1.47, 1.4, 28.49], [-0.0, 2.65, 28.67], [-0.02, 0.18, 28.65], [-4.5, 8.17, 42.79], [-8.04, 8.38, 42.39], [-4.97, 3.38, 42.37], [-8.2, 4.96, 42.35], [-5.68, 5.9, 42.0], [-9.77, 5.06, 40.2], [-4.47, 8.25, 39.59], [-7.35, 6.1, 39.77], [-4.51, 4.77, 39.74], [-7.87, 8.6, 39.07], [-6.13, 5.08, 37.67], [-9.5, 5.49, 37.02], [-3.73, 6.19, 37.05], [-6.55, 7.61, 36.99], [-4.16, 8.71, 36.38], [-8.23, 7.97, 34.97], [-5.81, 5.55, 34.47], [-5.8, 8.99, 34.28], [-2.95, 7.66, 34.22], [-9.23, 5.93, 33.84], [-4.67, 7.88, 31.99], [-8.14, 8.29, 31.62], [-5.03, 3.17, 31.68], [-8.27, 4.8, 31.69], [-5.84, 5.62, 31.25], [1.31, 5.37, 42.79], [-2.23, 5.57, 42.39], [-10.78, 6.19, 42.37], [-2.4, 2.16, 42.35], [0.13, 3.1, 42.0], [-3.96, 2.25, 40.2], [1.34, 5.45, 39.59], [-1.55, 3.29, 39.77], [-10.32, 7.58, 39.74], [-2.07, 5.8, 39.07], [-0.32, 2.28, 37.67], [-3.69, 2.69, 37.02], [-9.54, 8.99, 37.05], [-0.75, 4.8, 36.99], [1.64, 5.9, 36.38], [-2.44, 5.17, 34.94], [-0.01, 2.74, 34.48], [-0.0, 6.18, 34.29], [-8.75, 10.47, 34.26], [-3.42, 3.11, 33.83], [1.18, 5.09, 32.03], [-2.35, 5.38, 31.55], [-10.78, 6.03, 31.7], [-2.44, 1.96, 31.7], [0.0, 2.83, 31.27]], "largest_force_eV_per_A": 0.032}, "run_times": ["structure search with the learned potential PET-MAD and D3 (250 atoms): 702 s on 16 vCPUs (AMD EPYC).", "r²SCAN+rVV10 potentials and edges of a bulk crystal in our DFT code (10 atoms): 5 s on 16 vCPUs (Intel Xeon).", "HSE06 band edges of a bulk crystal in our DFT code (10 atoms): 27 s on 16 vCPUs (Intel Xeon).", "r²SCAN+rVV10 relaxation of a slab in our DFT code, 3 runs (50 to 250 atoms): 52 to 1,185 s each on 16 vCPUs (AMD EPYC, Intel Xeon).", "r²SCAN+rVV10 single point of a slab in our DFT code (250 atoms): 318 s on 60 vCPUs (AMD EPYC).", "r²SCAN+rVV10 single point of a slab in our DFT code, 2 runs (50 to 200 atoms): 59 to 204 s each on 16 vCPUs (AMD EPYC)."]}